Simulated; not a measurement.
{"formula": "NbMnB2", "space_group": "Pnma", "property": "Bader charges", "method": {"name": "r²SCAN, with Bader's analysis of the density", "program": "our DFT code", "known_error": "In our tests on over 100 crystals, our DFT code's and VASP's mean charges of an element differed by 0.01 e in the median, and by about 0.3 e at most, in perchlorates, where our DFT code's match a calculation with all the electrons."}, "notes": ["A Bader charge is not an oxidation state: in a salt it's usually smaller, and in an alloy it also counts how the atoms share the space.", "Our own script averages the atoms' charges, and gives any maximum of the density on a bond between two like atoms of a non-metal or metalloid to those atoms.", "Electrons between the atoms, as in an electride, count as an atom's unless the density has a maximum there.", "The remaining notes are on the crystal's structure and ground state.", "r²SCAN can give a metal moments that are too large, or that the real one lacks, and can choose the wrong order."], "structure": {"cell": {"a": 6.169, "b": 3.076, "c": 8.318}, "sites": [["Nb", "4c", 0.1351, 0.25, 0.131], ["Mn", "4c", 0.4903, 0.25, 0.8921], ["B", "4c", 0.1634, 0.25, 0.8286], ["B", "4c", 0.2437, 0.25, 0.4214]], "relaxed_in": "r²SCAN", "starting_structure": "a guess, made by putting other elements into another crystal's structure, and relaxing or resizing it with learned potentials"}, "values": {"mean_charges_e": {"Nb": 1.41, "Mn": 0.33, "B": -0.87}, "mean_basin_volumes_Å3": {"Nb": 12.0, "Mn": 9.8, "B": 8.8}}, "ground_state": {"method": "r²SCAN", "program": "our DFT code", "energy_above_hull_meV_per_atom": 88, "magnetic_order": "antiferromagnetic"}, "run_times": {"this_property": ["Our DFT code, r²SCAN single point with Bader charges (16 atoms, 560 k-points, spin-polarised): 52 s on 16 vCPUs (AMD EPYC)."]}}